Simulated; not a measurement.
{"reaction": "Si(CH3)3(NHSi(CH3)3) + SiH3OH → Si(CH3)3(OSiH3) + Si(CH3)3(NH2)", "site": "SiH3OH stands for a lone silanol, in its smallest model. The surface is silica.", "what": "Exchange. It breaks Si–N and H–O, and makes Si–O and H–N.", "about": "In area-selective deposition, unwanted growth often starts at a few sites or flaws of the surface that should stay bare. This is one first reaction at such a site, of a precursor, a fragment of one, an inhibitor, a co-reactant or a by-product. The second reactant is a small molecule that stands for one site of a surface, and its other groups only cap the bonds that would go on into the solid. It's free in the gas, so it lacks the solid's stiffness, crowding and neighbouring sites, and a cap that bends round and binds can set a value or a trend. Each molecule is taken as a monomer, though some dimerise, as many of Al's do. The entropies and rates are those of two free molecules, so they don't give a chance of sticking to a surface. The reaction was listed by rule, so the same pair may react faster in another way, and its molecules may never have been made. A complex may be held by a cap, and needn't be the lowest. Formulas show which atoms were joined at the start, and no multiple bonds.", "method": {"program": "PySCF 2.15.1, in Gaussian basis sets with density fitting. Elements beyond Kr have scalar-relativistic core potentials, and lighter ones no relativity.", "search": "The learned potential OrbMol-v2 searched each molecule's shapes, conformers and spins. It sought the path from random guesses with the bonds half made, and by drawing the free molecules together, and followed each saddle down on both sides. Isomers of one complex are taken to interconvert freely.", "structures": "The lowest few forms of each molecule and the lowest path's saddles were relaxed in ωB97X-D3(BJ), in def2-TZVP with def2-SVP on C and H. So were that path's intermediates, and the reactants' complex and the deepest one where the potential binds them by over 34 kJ/mol, in one whole spin. That functional also gave the harmonic vibrations (by finite differences), the dipoles, the Mayer bond orders and the Hirshfeld charges, whose free atoms are spherical, spin-restricted Hartree–Fock ones.", "energies": "Single points on those structures in def2-TZVPD, with no counterpoise correction. ωB97M-V is the main method, and each molecule has the spin that is lowest in it. Open shells are unrestricted, and so is a singlet saddle, pair's complex or molecule with a partly filled d shell, where ωB97X-D3(BJ) finds that lower. Those states were tested for stability only in that functional, from which the others start. The d⁰ molecules of Cr, Ru and Os were tested too, unless a doubt says otherwise, but are taken as open shells only where all four functionals prefer that by 8 kJ/mol or more, since exact exchange favours it. Other singlet molecules are restricted and untested. r²SCAN has no exact exchange, and usually puts barriers too low. Spin–orbit coupling is left out, but for the levels of free O, OH and halogen atoms, which are from separate first-order PBE0 runs in our DFT code.", "thermal_terms": "Ideal gases at 1 bar, of rigid rotors with unscaled harmonic vibrations, each in one conformer. The entropy of modes under about 100 cm⁻¹ is damped by Grimme's formula. All the methods share these terms.", "rates": "Transition-state theory from the free reactants over each saddle, with Eckart's tunnelling. That is in series with their meeting, as hard spheres 5 Å across, and with the products' parting, by detailed balance with such a meeting (or for a single product, with its falling apart at kT/h). They're forward rates, in the limit of high pressure, with any complex in a steady state. An error of 10 kJ/mol changes one eightfold at 300 °C. The shared entropies' error can be tenfold too, and isn't in the spread."}, "known_errors": ["Against measurements on small molecules, ωB97M-V missed three of our five marks. Its reaction enthalpies are off by 7 kJ/mol on average (8%) in 27 cases with no transition metal, which passed, and by 20 (24%) in 14 with one, which missed. Its 16 rates of abstraction are off threefold on average, which passed. Its 12 other rates are off twentyfold, and their changes between like cases by 106%, which missed. The worst are its only two of transition metals: Ti(NMe2)4 with NH3 is ten million times too slow, for no known reason, and Fe(CO)4 with H2, which changes spin, 20,000 times too fast. Its 20 activation energies are off by 7 kJ/mol (42%), which missed. In that order CCSD(T), which lacks that Ti case, is off by 6%, 16%, elevenfold, eightfold and 21%. Four more cases have no calculated rate. Nearly all the rates are of silanes and germanes, and none is of Mo, W, Ru, Rh or Ir, nor of an exchange between centres, a silylation, an addition to an oxo or a transfer of O.", "In 47 random cases with a rate, most of them small, a separate search from other random starts gave one over ten times higher in 1 (2%), by 300,000 times, and over ten times lower in 2.", "DFT refines only the potential's lowest saddle for a stage, unless that fails. ", "No site's model was checked against a measurement on a surface. So a small difference between two sites may be chance."], "molecules": {"Si(CH3)3(NHSi(CH3)3)": {"spin": "singlet", "reacting_bonds": ["Si–N 1.73 Å, order 1.08"], "charges_e": ["Si +0.42"], "dipole_D": 0.46, "symmetry_number": 2}, "SiH3OH": {"spin": "singlet", "reacting_bonds": ["H–O 0.96 Å, order 0.94"], "dipole_D": 1.35, "symmetry_number": 1}, "Si(CH3)3(OSiH3)": {"spin": "singlet", "reacting_bonds": ["Si–O 1.66 Å, order 1.06"], "charges_e": ["Si +0.46"], "dipole_D": 1.15, "symmetry_number": 1}, "Si(CH3)3(NH2)": {"spin": "singlet", "reacting_bonds": ["H–N 1.01 Å, order 0.95"], "dipole_D": 0.75, "symmetry_number": 1}}, "reaction_enthalpy_at_298_K_kJ_mol": {"ωB97M-V": -52.7, "PW6B95-D3(BJ)": -52.6, "PBE0-D3(BJ)": -49.8, "r²SCAN-D4": -55.8, "range": "6.0 kJ/mol, 11% of their mean size", "signs": "agree"}, "of_which_zero_point_kJ_mol": 1.3, "reaction_entropy_at_298_K_J_mol_K": 29.7, "ωB97M-V_reaction_free_energy_at_1_bar_kJ_mol": {"100 °C": -63.6, "200 °C": -66.3, "300 °C": -68.9, "400 °C": -71.4}, "paths": [{"whole_spin": "singlet", "tries": 176, "path": "The lowest found. A lower one may exist.", "stages": [{"saddle_between": "the reactants' complex and the products' complex, by descents on the potential, whose saddle is like this one", "imaginary_mode_cm-1": "205i", "enthalpy_over_the_free_reactants_at_298_K_kJ_mol": {"ωB97M-V": 74.7, "PW6B95-D3(BJ)": 74.0, "PBE0-D3(BJ)": 70.6, "r²SCAN-D4": 69.9, "range": "4.8 kJ/mol, 7% of their mean size", "signs": "agree"}, "of_which_zero_point_kJ_mol": 8.7, "entropy_at_298_K_J_mol_K": -181.3, "parting": ["Si–N 1.88 Å, order 0.79", "H–O 1.54 Å, order 0.17"], "forming": ["Si–O 2.32 Å, order 0.32", "H–N 1.07 Å, order 0.76"], "charge_on_the_first_reactants_atoms_e": 0.34, "structure_Å": "C 0.00 0.00 0.00; H 0.68 -0.34 -0.80; H 0.26 1.05 0.22; H -1.02 -0.02 -0.42; Si 0.22 -1.11 1.53; C 2.02 -0.83 1.97; H 2.09 -0.12 2.81; H 2.48 -1.76 2.32; H 2.58 -0.42 1.12; C -0.33 -2.78 0.91; H 0.26 -3.01 0.01; H -0.20 -3.58 1.65; H -1.39 -2.76 0.59; N -0.98 -0.20 2.63; H -0.80 0.80 2.60; Si -2.76 -0.53 2.65; C -3.46 -0.35 0.93; H -3.07 -1.11 0.24; H -3.24 0.65 0.50; H -4.55 -0.46 0.97; C -3.01 -2.23 3.34; H -2.59 -2.30 4.36; H -2.52 -3.00 2.73; H -4.09 -2.45 3.39; C -3.48 0.78 3.77; H -4.57 0.64 3.86; H -3.04 0.72 4.78; H -3.31 1.79 3.37; O 0.18 -2.00 3.67; H -0.59 -0.67 3.51; Si 0.76 -3.24 4.49; H 2.23 -3.14 4.78; H 0.58 -4.54 3.77; H 0.08 -3.41 5.82"}], "lowest_complexes_found": [{"what": "the reactants' complex", "enthalpy_over_the_free_reactants_at_298_K_kJ_mol": {"ωB97M-V": -28.6, "PW6B95-D3(BJ)": -28.8, "PBE0-D3(BJ)": -33.5, "r²SCAN-D4": -31.3, "range": "4.9 kJ/mol, 16% of their mean size", "signs": "agree"}, "entropy_at_298_K_J_mol_K": -165.4, "parting": ["Si–N 1.76 Å, order 0.98", "H–O 0.98 Å, order 0.87"], "forming": ["Si–O 3.67 Å, order 0.02", "H–N 1.90 Å, order 0.10"], "charge_on_the_first_reactants_atoms_e": 0.11}]}], "rates": {"°C": [100, 200, 300, 400], "log10_rate_constant_cm3_per_molecule_and_s": {"ωB97M-V": [-26.4, -24.2, -22.7, -21.6], "PW6B95-D3(BJ)": [-26.3, -24.1, -22.6, -21.6], "PBE0-D3(BJ)": [-25.9, -23.7, -22.3, -21.3], "r²SCAN-D4": [-25.8, -23.6, -22.2, -21.3], "range": [0.6, 0.6, 0.5, 0.3]}, "ωB97M-V_log10_chance_per_collision": [-17.0, -14.8, -13.3, -12.3], "ωB97M-V_limited_at_300_°C_by": "a saddle", "ωB97M-V_tunnelling_factor_at_the_highest_saddle": [1.0, 1.0, 1.0, 1.0]}, "run_times": ["search over shapes, conformers and spins, with the learned potential OrbMol-v2 (28 atoms): 100 s on 16 vCPUs (AMD EPYC).", "ωB97X-D3(BJ) relaxations and vibrations, and single points in four functionals, in PySCF, 3 runs (16 to 28 atoms): 289 to 2,268 s each on 8 vCPUs (AMD EPYC, Intel Xeon).", "search over shapes, conformers and spins, with the learned potential OrbMol-v2, 3 runs (6 to 18 atoms): 14 to 31 s each on 4 vCPUs (AMD EPYC, Intel Xeon).", "ωB97X-D3(BJ) relaxations and vibrations, and single points in four functionals, in PySCF (6 atoms): 55 s on 4 vCPUs (AMD EPYC).", "search for a reaction's path, with the learned potential OrbMol-v2, 2 runs (34 atoms): 1,516 to 1,735 s each on 16 vCPUs (AMD EPYC).", "ωB97X-D3(BJ) saddle search and vibrations, and single points in four functionals, in PySCF (34 atoms): 4,231 s on 16 vCPUs (AMD EPYC).", "ωB97X-D3(BJ) relaxation of a complex, its vibrations, and single points in four functionals, in PySCF (34 atoms): 3,512 s on 16 vCPUs (AMD EPYC)."]}